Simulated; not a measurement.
{"material": "amorphous Ge₁₈Si₁₃Ga₉Se₆₀", "family": "chalcogenide glasses", "design": {"Ge": 18, "As": 0, "Sb": 0, "Si": 13, "Ga": 9, "chalcogens": {"Se": 100}}, "nominal_atomic_percent": {"Ge": 18, "Si": 13, "Ga": 9, "Se": 60.0}, "method": "One small cell of this glass, which a learned potential quenched from the melt. r²SCAN-D3 in the DFT code relaxed the atoms without spin, in a cell whose volume the potential had set, and HSE06 was run on the result. A gap lies between a cell's highest filled and lowest empty levels at Γ. The gap without tail states leaves about four orbitals per hundred atoms out of each band. The formation energy is from the elements' crystals, with no correction. The quench is many orders of magnitude faster than any real melt's, and the glass has no hydrogen or pores, so a deposited film may be denser or lighter. This composition may crystallise or unmix when it is really melted. In tests r²SCAN-D3 lowered the potential's resting cells by 20 to 75 meV/atom, so the potential's structures are approximate.", "check_against_measurements": "None of these values has been checked against measurements.", "atoms_in_the_cell": {"Ga": 6, "Ge": 14, "Se": 46, "Si": 10}, "shows_crystalline_order": false, "formation_energy_ev_per_atom": -0.341, "r2scan_gap_ev": 0.913, "r2scan_gap_without_tail_states_ev": 1.886, "hse06_gap_ev": 1.401, "hse06_gap_without_tail_states_ev": 2.401, "relaxation": {"converged": true, "steps": 7, "energy_change_ev": -1.233, "largest_force_left_ev_per_angstrom": 0.045}, "structure_from_the_learned_potential": {"cubic_cell_side_angstrom": 13.001, "positions_angstrom": {"Ga": [[5.285, 4.174, 3.908], [1.444, 0.731, 12.309], [9.091, 4.963, 4.495], [6.515, 4.934, 7.171], [5.486, 10.394, 8.988], [0.518, 9.636, 5.035]], "Ge": [[3.381, 11.954, 10.613], [7.489, 3.902, 1.386], [1.787, 6.835, 4.123], [2.803, 5.405, 6.012], [2.358, 11.099, 1.264], [11.857, 12.131, 6.812], [2.583, 2.136, 2.524], [9.297, 7.342, 1.563], [6.015, 3.724, 9.915], [11.553, 4.933, 3.922], [12.784, 7.571, 1.693], [9.214, 2.964, 7.553], [5.906, 7.446, 1.952], [8.151, 9.988, 12.877]], "Se": [[12.816, 2.061, 3.206], [12.615, 4.279, 6.113], [5.54, 5.853, 9.126], [6.365, 10.683, 1.544], [9.44, 12.782, 2.208], [6.757, 2.486, 7.844], [2.612, 12.629, 3.341], [10.087, 8.716, 7.072], [0.68, 0.781, 6.675], [10.1, 1.551, 5.735], [4.271, 2.727, 11.18], [11.038, 5.785, 1.132], [1.739, 6.001, 1.913], [10.126, 9.515, 1.36], [5.13, 4.98, 1.617], [2.639, 9.068, 4.145], [3.549, 2.724, 4.697], [1.43, 3.938, 8.88], [8.952, 5.337, 6.99], [3.681, 12.804, 12.907], [8.551, 10.248, 4.599], [5.177, 12.752, 9.353], [7.979, 4.247, 11.17], [1.305, 12.899, 10.088], [10.778, 2.62, 9.349], [12.048, 11.417, 4.189], [6.342, 12.891, 4.597], [7.535, 3.177, 3.943], [5.369, 9.894, 6.618], [10.276, 2.485, 0.155], [7.423, 9.104, 9.735], [8.043, 7.005, 3.565], [2.495, 7.331, 7.609], [7.493, 7.408, 12.958], [8.45, 0.265, 11.231], [12.228, 6.904, 9.489], [10.898, 10.413, 10.014], [5.254, 6.076, 5.413], [2.521, 6.253, 11.258], [0.996, 3.078, 12.567], [0.032, 12.204, 0.791], [6.513, 1.692, 0.888], [12.315, 7.462, 4.322], [8.315, 12.098, 7.767], [3.573, 9.648, 10.321], [0.567, 10.112, 7.493]], "Si": [[1.421, 6.213, 9.248], [8.58, 0.928, 0.439], [7.072, 11.245, 6.005], [7.621, 11.703, 3.128], [9.324, 2.39, 11.083], [2.363, 3.993, 10.974], [11.841, 8.954, 8.512], [9.111, 10.105, 8.609], [12.323, 2.13, 5.504], [0.38, 12.83, 2.981]]}}, "structure_relaxed_by_dft": {"cubic_cell_side_angstrom": 13.001, "positions_angstrom": {"Ga": [[5.45, 4.258, 3.861], [1.412, 0.765, 12.364], [9.293, 4.948, 4.377], [6.667, 5.223, 7.113], [5.389, 10.345, 8.965], [0.485, 9.553, 5.073]], "Ge": [[3.317, 11.92, 10.61], [7.598, 3.964, 1.393], [1.94, 6.741, 4.135], [2.823, 5.329, 6.167], [2.448, 11.077, 1.278], [11.766, 12.104, 6.845], [2.794, 2.066, 2.627], [9.477, 7.382, 1.43], [6.021, 3.815, 9.851], [11.769, 4.879, 3.763], [0.012, 7.616, 1.621], [9.196, 2.968, 7.461], [6.057, 7.418, 2.141], [8.17, 10.019, 12.913]], "Se": [[12.748, 2.015, 3.342], [12.547, 4.351, 6.208], [5.472, 5.911, 9.054], [6.237, 10.862, 1.426], [9.372, 12.759, 2.221], [6.734, 2.712, 7.632], [2.574, 12.515, 3.457], [9.969, 8.768, 7.076], [0.617, 0.76, 6.797], [10.06, 1.619, 5.653], [4.317, 2.818, 11.167], [11.238, 5.87, 1.04], [1.869, 5.943, 1.907], [10.196, 9.563, 1.407], [5.29, 5.033, 1.576], [2.54, 9.131, 4.052], [3.866, 2.632, 4.633], [1.365, 3.971, 8.926], [9.132, 5.339, 6.967], [3.632, 12.877, 12.896], [8.441, 10.222, 4.487], [5.047, 12.711, 9.27], [7.934, 4.09, 11.2], [1.103, 12.706, 10.272], [10.61, 2.359, 9.274], [11.97, 11.303, 4.236], [6.242, 12.889, 4.601], [7.631, 3.226, 4.007], [5.336, 9.787, 6.615], [10.305, 2.306, 0.054], [7.336, 9.154, 9.814], [8.247, 6.981, 3.473], [2.415, 7.357, 7.545], [7.515, 7.444, 0.007], [8.274, 0.1, 11.313], [12.221, 7.022, 9.515], [10.817, 10.528, 9.944], [5.292, 6.145, 5.364], [2.386, 6.272, 11.331], [1.057, 3.094, 12.632], [0.037, 12.257, 0.871], [6.499, 1.787, 0.973], [12.48, 7.336, 4.289], [8.215, 12.103, 7.68], [3.584, 9.607, 10.439], [0.485, 10.152, 7.456]], "Si": [[1.403, 6.261, 9.225], [8.497, 0.897, 0.489], [6.972, 11.177, 5.949], [7.489, 11.718, 3.077], [9.208, 2.168, 11.062], [2.342, 4.011, 10.98], [11.742, 9.002, 8.491], [8.947, 10.156, 8.641], [12.33, 2.199, 5.677], [0.328, 12.772, 3.094]]}}, "run_times": ["a learned potential's quench at 0.5 K/ps in LAMMPS, 4 melts to a run, 4 runs (400 atoms): 5,814 to 6,224 s each on 4 vCPUs (AMD EPYC).", "a learned potential's quench of 6 small cells in LAMMPS (80 atoms): 208 s on 4 vCPUs (AMD EPYC).", "r²SCAN-D3 relaxation, 6 runs (76 to 84 atoms): 89 to 560 s each on 16 vCPUs (Intel Xeon).", "r²SCAN-D3 single point, 6 runs (76 to 84 atoms): 13 to 26 s each on 16 vCPUs (Intel Xeon).", "HSE06 single point, 6 runs (76 to 84 atoms): 42 to 75 s each on 16 vCPUs (Intel Xeon)."]}